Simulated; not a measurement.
{"series": "Core-level shifts of Sn in In₀.₅Ga₀.₅As, with In and Ga in alternate (001) planes (the real alloy is mostly random)", "what_changes": "its site, its partner and the charge", "about": "These values are gathered from the members' own records, and the series may have further members that aren't given here. A pair of members is compared in the methods that have both. The methods disagree on it if two put it in opposite orders, each by more than any stated margin, and it's otherwise too close to tell if one is within that margin. Signs are counted likewise. A percentage is null where the mean size is within the margin. Agreement between methods doesn't show that they're right.", "quantities": [{"quantity": "its Sn 3d shift, against the line of Sn_In(+1) in the same crystal, in eV", "methods_and_checks": ["Each is a ΔSCF shift in VASP, with a whole core hole, on r²SCAN's structure in a cell of 216 sites, and is positive for a higher binding energy. A small v is a vacancy. This method missed its lab check: r²SCAN's shifts of hosts' atoms were a mean 56% off those measured for the same bonds at surfaces, at interfaces and in films, mostly too large at charged defects and too small at neutral ones, and its shifts of guests were 89% off. That of Si–H in silicon had the wrong sign, and no metal's line was checked. With one k-point, atoms that should be alike beside a deep defect in silicon can differ in their places and shifts, and the most shifted of them is the one given. This host's narrow gap probably gives it the same error."], "members": [{"member": "C_As–Sn_In(0)", "note": "The Sn has 1 C at 2.21 Å and 3 As at 2.65 to 2.67 Å.", "r²SCAN": -0.26, "HSE06": -0.26, "PBEsol": -0.23}, {"member": "Sn_In–H_i(0)", "note": "The Sn has 1 H at 1.83 Å and 4 As at 2.61 to 2.88 Å.", "r²SCAN": -0.68, "HSE06": -0.67, "PBEsol": -0.63}, {"member": "Sn_In–Zn_Ga(0)", "note": "The Sn has 4 As at 2.60 to 2.63 Å.", "r²SCAN": -0.25, "HSE06": -0.26, "PBEsol": -0.24}, {"member": "Sn_In–v_As(0)", "note": "The Sn has 3 As at 2.66 to 2.73 Å and 1 In at 3.23 Å. With the hole the far atoms feel only part of the charge that they do of a hole in the perfect crystal (74% in PBEsol). So some charge may have fallen towards that hole, or another final state may lie close by, and this shift is less sure.", "r²SCAN": -1.0, "HSE06": -1.0, "PBEsol": -0.91}, {"member": "Sn_In–v_Ga(-2)", "note": "The Sn has 4 As at 2.59 to 2.65 Å.", "r²SCAN": -0.76, "HSE06": -0.77, "PBEsol": -0.71}, {"member": "Sn_In–v_In(-2)", "note": "The Sn has 4 As at 2.61 to 2.65 Å.", "r²SCAN": -0.77, "HSE06": -0.78, "PBEsol": -0.72}], "agreement": {"margin": 0.1, "all methods": {"on_each_member's_sign": {"agree": 6, "disagree": 0}, "on_each_pair's_order": {"agree": 11, "disagree": 0, "too_close_to_tell": 4}}, "HSE06 against r²SCAN": {"on_each_member's_sign": {"agree": 6, "disagree": 0}, "on_each_pair's_order": {"agree": 11, "disagree": 0, "too_close_to_tell": 4}, "mean_difference": -0.00333, "mean_absolute_difference_as_percent_of_the_mean_size": 1.1, "mean_absolute_difference_in_changes_between_members_as_percent_of_their_mean_size": 2.6}, "PBEsol against r²SCAN": {"on_each_member's_sign": {"agree": 6, "disagree": 0}, "on_each_pair's_order": {"agree": 11, "disagree": 0, "too_close_to_tell": 4}, "mean_difference": 0.0467, "mean_absolute_difference_as_percent_of_the_mean_size": 7.5, "mean_absolute_difference_in_changes_between_members_as_percent_of_their_mean_size": 8.6}}}]}